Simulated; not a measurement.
{"property": "local vibrational modes of a defect", "host": "crystalline InGaZnO₄, with Ga and Zn ordered in rows", "formula": "InGaZnO4", "defect": "an interstitial H paired with an interstitial O", "symbol": "H_i–O_i", "charge": "+1", "space_group_of_the_host": "P2/m", "series": ["Local modes of an interstitial H paired with another defect, in crystalline InGaZnO₄, with Ga and Zn ordered in rows", "Local modes of H_i–O_i in crystalline InGaZnO₄, with Ga and Zn ordered in rows, by charge", "Local modes of H_i–O_i(+1) across hosts"], "method": "Every value is calculated by DFT, and not measured, in the plane-wave PAW program VASP 6.6.1, and is in the meta-GGA r²SCAN unless it's under another method's name. The cell has 84 sites, on the lattice of r²SCAN in our DFT code, with one mean-value k-point, a cutoff of 500 eV and the PAW files Ga_d_GW, H_GW, In_d, O_GW_new and Zn_GW. Its charge has a uniform background, and its forces no correction for that. Each run began with a rough one in PBEsol, from neutral atoms, whose mismatch in charge can set off a BRMIX warning there. The form and spin that it starts from were the lowest at this charge in HSE06, in a search of many sites, shapes and spins in our DFT code, on an earlier build, in which this charge is stable for some Fermi levels. That leaves out states whose carrier spreads into the host's bands. Such a search misses a lower form in about 4% of cases. r²SCAN relaxed that start, and moved each light atom (H#2 and O#1) by ±0.02 Å along three axes. The other force constants began as the perfect supercell's in r²SCAN, with guessed springs for new bonds. Those that a local mode needs were then calculated, by further moves along it, until at least 95% of it lay along calculated moves. That analysis is by our own code. To compare methods, the screened hybrid HSE06 and the GGAs PBEsol and RPBE were each set to relax the defect in that cell, and to move it there along the highest of those modes, up to three (only the highest of a degenerate set), allowing for a small change in their shape. All keep that one lattice. Each method's own would change its values. A stretch's anharmonic levels solve Schrödinger's equation on r²SCAN's curve along that mode alone. That leaves out its coupling to bends, rotation and the neighbours' own motion, which matters most for H between two atoms or in a strong hydrogen bond. There is no dispersion term, spin–orbit coupling, temperature or zero-point expansion of the lattice.", "lab_check": "For modes of H, r²SCAN passed a check against 43 measured lines, mostly stretches, in Si, Ge, III–V and II–VI compounds and oxides. Taking the anharmonic fundamental where one is given, it was 3.3% off on average and 12% at worst, and its changes between defects in one host were 15% off, with the right sign in all 61 that were over 3%. Ten of those stretches have only a harmonic value, which was 5% too high on average. With the same anharmonic shifts, HSE06 was about 4% off (mostly too high), PBEsol 6% (mostly too low) and RPBE 3%. For modes of heavier atoms, r²SCAN passed a check against 45 measured lines in semiconductors, with none in an oxide. It found no mode for one. Its harmonic values of the rest were 2.0% off on average and 9% at worst, and its changes between defects in one host were 8% off, with the right sign in 269 of the 270 that were over 3%. HSE06 was about 2% off, and PBEsol and RPBE 3 to 4% too low. Over both H and heavier atoms, 45 isotope shifts were 4.6% off. Most of the measured lines were read in abstracts, reviews and tables, and no mode in a gap of the host's bands was among them.", "known_error": "In 95 defects in oxides, nitrides and other crystals with wide gaps, a cell of about twice this size changed local modes by 0.5% on average and 2.6% at most, but for one that relaxed otherwise. A 2×2×2 k-mesh changed those of about 120 defects by 0.2% on average and 3% at most. Harder PAW files at 950 eV changed 115 defects' modes by 0.5% on average and 7% at most. Moving every atom changed three defects' by at most 0.2%. A mode near a band's edge can count as local in one cell and not in another, and one can be missed if it's weakly localised, above all in a gap, or if it lies mostly on a displaced neighbour. Under 1,000 cm⁻¹ HSE06's values, which come from its forces, are now and then rough. ", "definitions": "A local mode here lies outside the perfect crystal's phonon bands (over 1% above their top, or in a gap and 2.5% clear of them), and has at least 30% of its kinetic energy on the light atoms and their neighbours. The defect's other atoms may have modes of their own, which are given apart, and only where they were calculated and lie over 2% above the bands. The point group is that of the atoms within about 3 Å of the defect, to 0.05 Å. Modes that it makes degenerate are given as one, at their mean, since the cell's shape and its k-points can split them, and can lower the point group too. Wavenumbers are harmonic unless they're called anharmonic, and are for each element's commonest isotope. Whether a mode shows in infrared absorption or Raman scattering isn't calculated. A light atom's force constants and own wavenumbers are with every other atom held, along its three principal axes, and aren't lines of a spectrum. Its quartiles are those of the wavenumbers among which its kinetic energy along that axis is shared once all atoms move. Inside the host's bands these are rough, since they rest mostly on the perfect crystal's force constants, and are no sharp lines. A small v is a vacancy.", "structure_in_r²SCAN": {"shape": "One H lies between the sites, with 1 O at 0.99 Å. One O lies 0.78 Å from a 4-fold site of O, with 1 O at 1.45 Å, 1 Ga at 1.90 Å and 1 In at 2.18 Å. Those two atoms are 2.23 Å apart. Of the host's other atoms, these have drawn apart: Ga–O from 1.94 to 2.55 Å.", "point_group": "C1", "atoms_Å": {"O#1": "0.000 0.000 0.000", "H#2": "0.753 2.022 0.574", "O#3": "0.551 2.137 1.536", "O#4": "1.099 0.752 -0.571", "Ga#5": "0.485 0.155 1.829", "In#6": "-1.201 -0.683 -1.683"}, "largest_force_left_eV/Å": 0.004}, "electrons_in_r²SCAN": {"net_spin_μB": 0, "least_gap_within_one_spin_at_the_k_point_eV": 2.91, "energies_of_other_net_spins_above_it_unrelaxed_eV": {"2 μB": 2.93}}, "top_of_the_host's_phonon_bands_in_r²SCAN": "697 cm⁻¹, from the force constants of a perfect cell of 168 sites. Those lack the long-range field of the longest longitudinal optical waves, which may lie higher, or in a gap. Without that field a gap among the optical bands can also close, and a mode in it then isn't listed.", "local_modes": [{"r²SCAN_wavenumber_cm⁻¹": 3289, "degeneracy": 1, "lies": "372% above the host's phonon bands", "motion": "It mainly stretches O#3–H#2.", "shares_of_its_kinetic_energy": {"H#2": 0.94, "O#3": 0.06}, "moves_for_a_longest_of_1": {"H#2": "0.17 -0.07 -0.98", "O#3": "-0.01 0.01 0.06"}, "changes_of_bonds_with_those_moves": {"H#2–O#3": 1.06}, "isotopes_in_r²SCAN": [{"change": "D in place of H at H#2", "wavenumber_cm⁻¹": 2392, "shift_cm⁻¹": -897.2, "ratio_of_H's_to_D's": 1.375}, {"change": "¹⁸O in place of ¹⁶O at O#3", "wavenumber_cm⁻¹": 3279, "shift_cm⁻¹": -10.2}], "anharmonic_in_r²SCAN": {"fundamental_cm⁻¹": "not given, as the stretch pulls on the neighbours too hard for one coordinate to describe it, which makes its harmonic value rough too", "change_in_O#3–H#2_in_Å_and_energy_in_eV": ["-0.264 2.838", "-0.132 0.470", "0.000 0.000", "0.132 0.237", "0.264 0.690", "0.396 1.148", "0.528 1.545"]}, "by_method_cm⁻¹": {"r²SCAN": 3289, "HSE06": 3391, "PBEsol": 2993, "RPBE": 3128}, "methods'_range_as_%_of_their_mean": 12.4}, {"r²SCAN_wavenumber_cm⁻¹": 1055, "degeneracy": 1, "lies": "51% above the host's phonon bands", "motion": "H#2 moves across its bond to O#3: a bend, or wag.", "shares_of_its_kinetic_energy": {"H#2": 0.94, "O#3": 0.03}, "moves_for_a_longest_of_1": {"H#2": "0.46 0.89 0.00"}, "isotopes_in_r²SCAN": [{"change": "D in place of H at H#2", "wavenumber_cm⁻¹": 770, "shift_cm⁻¹": -284.7, "ratio_of_H's_to_D's": 1.37}, {"change": "¹⁸O in place of ¹⁶O at O#3", "wavenumber_cm⁻¹": 1053, "shift_cm⁻¹": -1.6}], "by_method_cm⁻¹": {"r²SCAN": 1055, "HSE06": 1043, "PBEsol": 1046, "RPBE": 1050}, "methods'_range_as_%_of_their_mean": 1.1}, {"r²SCAN_wavenumber_cm⁻¹": 983, "degeneracy": 1, "lies": "41% above the host's phonon bands", "motion": "It's shared by O#1 and H#2.", "shares_of_its_kinetic_energy": {"O#4": 0.49, "O#1": 0.41, "H#2": 0.09}, "moves_for_a_longest_of_1": {"O#1": "-0.41 -0.28 0.22", "H#2": "0.74 -0.64 0.20", "O#3": "-0.05 0.05 0.00", "O#4": "0.42 0.28 -0.30"}, "changes_of_bonds_with_those_moves": {"O#1–O#4": 1.13, "O#1–In#6": -0.14}, "isotopes_in_r²SCAN": [{"change": "D in place of H at H#2", "wavenumber_cm⁻¹": 982, "shift_cm⁻¹": -1.3, "ratio_of_H's_to_D's": 1.001}, {"change": "¹⁸O in place of ¹⁶O at O#1", "wavenumber_cm⁻¹": 967, "shift_cm⁻¹": -16.0}, {"change": "¹⁸O in place of ¹⁶O at O#4", "wavenumber_cm⁻¹": 949, "shift_cm⁻¹": -33.8}], "by_method_cm⁻¹": {"r²SCAN": 983, "HSE06": 1069, "PBEsol": 963, "RPBE": 954}, "methods'_range_as_%_of_their_mean": 11.6}, {"r²SCAN_wavenumber_cm⁻¹": 962, "degeneracy": 1, "lies": "38% above the host's phonon bands", "motion": "H#2 moves across its bond to O#3: a bend, or wag.", "shares_of_its_kinetic_energy": {"H#2": 0.83, "O#3": 0.06, "O#4": 0.05, "O#1": 0.04}, "moves_for_a_longest_of_1": {"O#1": "-0.04 -0.03 0.02", "H#2": "-0.89 0.41 -0.19", "O#3": "0.05 -0.04 0.00", "O#4": "0.05 0.04 -0.01"}, "changes_of_bonds_with_those_moves": {"O#1–O#4": 0.12}, "isotopes_in_r²SCAN": [{"change": "D in place of H at H#2", "wavenumber_cm⁻¹": 721, "shift_cm⁻¹": -241.0, "ratio_of_H's_to_D's": 1.334}, {"change": "¹⁸O in place of ¹⁶O at O#1", "wavenumber_cm⁻¹": 952, "shift_cm⁻¹": -9.2}]}], "light_atoms_in_r²SCAN": [{"atom": "H#2", "neighbours_Å": {"O#3": 0.99}, "nearest_N_O_or_F_that_it_faces": "O#4, at 1.74 Å from it and 2.58 Å from O#3, with an angle of 140° at the H", "principal_axes": [{"axis": "-0.17 0.07 0.98", "force_constant_eV/Å²": 37.9, "own_wavenumber_cm⁻¹": 3197, "quartiles_cm⁻¹": [3290, 3290, 3290]}, {"axis": "-0.52 -0.85 -0.03", "force_constant_eV/Å²": 3.94, "own_wavenumber_cm⁻¹": 1032, "quartiles_cm⁻¹": [1050, 1050, 1050]}, {"axis": "0.84 -0.52 0.18", "force_constant_eV/Å²": 3.19, "own_wavenumber_cm⁻¹": 927, "quartiles_cm⁻¹": [960, 960, 960]}], "harmonic_zero_point_energy_saved_by_D_meV": 91}, {"atom": "O#1", "neighbours_Å": {"O#4": 1.449, "Ga#5": 1.899, "In#6": 2.178}, "principal_axes": [{"axis": "0.75 0.52 -0.41", "force_constant_eV/Å²": 30.1, "own_wavenumber_cm⁻¹": 715, "quartiles_cm⁻¹": [290, 510, 980]}, {"axis": "-0.37 -0.18 -0.91", "force_constant_eV/Å²": 20.9, "own_wavenumber_cm⁻¹": 596, "quartiles_cm⁻¹": [570, 620, 670]}, {"axis": "0.54 -0.84 -0.06", "force_constant_eV/Å²": 2.46, "own_wavenumber_cm⁻¹": 205, "quartiles_cm⁻¹": [150, 170, 210]}]}], "bonds_by_method_Å": {"H#2–O#3": {"r²SCAN": 0.99, "HSE06": 0.984, "PBEsol": 1.015, "RPBE": 1.001}, "H#2···O#4": {"r²SCAN": 1.744, "HSE06": 1.758, "PBEsol": 1.677, "RPBE": 1.696}, "O#1–O#4": {"r²SCAN": 1.449, "HSE06": 1.42, "PBEsol": 1.444, "RPBE": 1.458}}, "host_crystal": {"primitive_cell_Å": ["6.6346 0.0248 0.0275", "-1.6479 2.8543 0.0000", "1.6985 0.9806 8.6074"], "supercell_matrices": {"84 sites": [[1, 2, -1], [0, -2, -1], [-1, 2, 0]]}}, "run_times": ["r²SCAN relaxation, force constants and local modes, in VASP, in the small cell (86 atoms): 5,671 s on 16 vCPUs (Intel Xeon).", "HSE06 relaxation and displacements, in VASP, in the small cell (86 atoms): 5,562 s on 32 vCPUs (Intel Xeon).", "PBEsol relaxation and displacements, in VASP, in the small cell (86 atoms): 891 s on 16 vCPUs (Intel Xeon).", "RPBE relaxation and displacements, in VASP, in the small cell (86 atoms): 791 s on 16 vCPUs (AMD EPYC).", "r²SCAN single point at another spin, in VASP, in the small cell (86 atoms): 441 s on 16 vCPUs (AMD EPYC)."]}